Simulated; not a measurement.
{"formula": "Ag3SbSe3", "space_group": "P2_1/c", "property": "band gap", "method": {"name": "HSE06, without phonons or spin–orbit coupling, but for the values that name the coupling", "program": "dft", "known_error": "In our tests on 80 compounds of Cu or Ag, HSE06 missed the measured gap by 0.35 eV on average, and was usually too narrow."}, "notes": ["HSE06's band edges were sought on its k-mesh, at points where the ground state's bands lie at or near their edges, and where its own levels pointed to a narrower gap. So a place that symmetry doesn't fix is usually taken from those bands, and is only rough.", "The change that spin–orbit coupling makes to the gap is from HSE06 made self-consistent with it.", "Coordinates of k are in the reciprocal axes of the conventional cell."], "caution": "The crystal's structure or ground state is in some doubt; see the notes after the results.", "values": {"band_gap_eV": 1.77, "gap_type": "indirect", "valence_top_at": "near k = (0.27, 0, 0.28)", "conduction_bottom_at": "Γ", "least_direct_gap_eV": 1.92, "least_direct_gap_at": "near k = (0.09, 0, −0.13)", "band_gap_with_spin_orbit_eV": 1.76, "least_direct_gap_with_spin_orbit_eV": 1.89}, "structure": {"cell": {"a": 7.09, "b": 16.669, "c": 6.519, "beta": 116.44}, "sites": [["Ag", "4e", 0.0325, 0.2401, 0.2999], ["Ag", "4e", 0.0862, 0.6101, 0.5432], ["Ag", "4e", 0.4054, 0.1883, 0.1952], ["Sb", "4e", 0.2984, 0.0521, 0.6734], ["Se", "4e", 0.0515, 0.6363, 0.9592], ["Se", "4e", 0.2726, 0.0511, 0.2589], ["Se", "4e", 0.4539, 0.6716, 0.6299]], "relaxed_in": "r²SCAN", "starting_structure": "a guess, made by putting other elements into another crystal's structure, and relaxing or resizing it with learned potentials"}, "ground_state": {"method": "r²SCAN", "program": "dft", "energy_above_hull_meV_per_atom": 0, "band_gap_eV": 1.32, "band_gap_with_spin_orbit_eV": 1.31, "magnetic_order": "none"}, "notes_on_the_results": {"notes": ["The remaining notes are on the crystal's structure and ground state.", "Learned potentials relaxed some other structures of this formula and put them higher, and DFT didn't calculate them, so one may still be lower."]}, "run_times": {"this_property": ["HSE06 single point with band energies, 2 runs (28 atoms): 36 s (9 k-points, bands at 2 k-points) and 97 s (16 k-points, bands at 11 k-points) on 32 vCPUs (Intel Xeon).", "HSE06+SOC single point with band energies (28 atoms, 9 k-points, bands at 2 k-points): 4.7 min on 32 vCPUs (Intel Xeon).", "Together these used 3.7 vCPU-hours."]}}